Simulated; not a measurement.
{"reaction": "IrCp(CO) + Cl2 → IrCpCl2(CO)", "what": "Oxidative addition in the gas: the metal inserts into the Cl–Cl bond of Cl2.", "abbreviations": {"Cp": "cyclopentadienyl, C5H5"}, "about": "One reaction of two uncharged molecules in the gas. The first is a precursor for atomic layer or chemical vapour deposition, a fragment of one or the product of its earlier exchanges, and the other a co-reactant, etchant, by-product or radical that it may meet. Such reactions run where doses overlap, and are only analogues of those on a surface. The reaction was listed by rule, so the same pair may react faster in another way, and its molecules may never have been made. Each is taken as a monomer, though some, such as BH3 and many of Al's, dimerise. Formulas show which atoms are joined, and no multiple bonds.", "method": {"program": "PySCF 2.15.1, in Gaussian basis sets with density fitting. Elements beyond Kr have scalar-relativistic core potentials, and lighter ones no relativity.", "search": "The learned potential OrbMol-v2 searched each molecule's shapes, conformers and spins. It sought the path from random guesses with the bonds half made, and by drawing the free molecules together, and followed each saddle down on both sides. Isomers of one complex are taken to interconvert freely.", "structures": "The lowest few forms of each molecule and the lowest path's saddles were relaxed in ωB97X-D3(BJ), in def2-TZVP with def2-SVP on C and H. So were that path's intermediates, and the reactants' complex and the deepest one where the potential binds them by over 34 kJ/mol, in one whole spin. That functional also gave the harmonic vibrations (by finite differences), the dipoles, the Mayer bond orders and the Hirshfeld charges, whose free atoms are spherical, spin-restricted Hartree–Fock ones.", "energies": "Single points on those structures in def2-TZVPD, with no counterpoise correction. ωB97M-V is the main method, and each molecule has the spin that is lowest in it. Open shells are unrestricted, and so is a singlet saddle, pair's complex or molecule with a partly filled d shell, where ωB97X-D3(BJ) finds that lower. Those states were tested for stability only in that functional, from which the others start. The d⁰ molecules of Cr, Ru and Os were tested too, unless a doubt says otherwise, but are taken as open shells only where all four functionals prefer that by 8 kJ/mol or more, since exact exchange favours it. Other singlet molecules are restricted and untested. r²SCAN has no exact exchange, and usually puts barriers too low. Spin–orbit coupling is left out, but for the levels of free O, OH and halogen atoms, which are from separate first-order PBE0 runs in our DFT code.", "CCSD(T)": "On restricted Hartree–Fock orbitals with a frozen core, in def2-TZVPP, plus MP2's change on going to def2-QZVPP. It isn't extrapolated to a complete basis. Transition metals' outer s and p shells, and the d shells of Ga to Br and In to I, are correlated in these valence bases with no counterpoise correction, which overbinds their saddles and complexes (by up to 26 kJ/mol, or 39%, in a few tests in MP2).", "thermal_terms": "Ideal gases at 1 bar, of rigid rotors with unscaled harmonic vibrations, each in one conformer. The entropy of modes under about 100 cm⁻¹ is damped by Grimme's formula. All the methods share these terms.", "rates": "Transition-state theory from the free reactants over each saddle, with Eckart's tunnelling. That is in series with their meeting, as hard spheres 5 Å across, and with the products' parting, by detailed balance with such a meeting (or for a single product, with its falling apart at kT/h). They're forward rates, in the limit of high pressure, with any complex in a steady state. An error of 10 kJ/mol changes one eightfold at 300 °C. The shared entropies' error can be tenfold too, and isn't in the spread."}, "known_errors": ["Against measurements on small molecules, ωB97M-V missed three of our five marks. Its reaction enthalpies are off by 7 kJ/mol on average (8%) in 27 cases with no transition metal, which passed, and by 20 (24%) in 14 with one, which missed. Its 16 rates of abstraction are off threefold on average, which passed. Its 12 other rates are off twentyfold, and their changes between like cases by 106%, which missed. The worst are its only two of transition metals: Ti(NMe2)4 with NH3 is ten million times too slow, for no known reason, and Fe(CO)4 with H2, which changes spin, 20,000 times too fast. Its 20 activation energies are off by 7 kJ/mol (42%), which missed. In that order CCSD(T), which lacks that Ti case, is off by 6%, 16%, elevenfold, eightfold and 21%. Four more cases have no calculated rate. Nearly all the rates are of silanes and germanes, and none is of Mo, W, Ru, Rh or Ir, nor of an exchange between centres, a silylation, an addition to an oxo or a transfer of O.", "In 47 random cases with a rate, most of them small, a separate search from other random starts gave one over ten times higher in 1 (2%), by 300,000 times, and over ten times lower in 2.", "DFT refines only the potential's lowest saddle for a stage, unless that fails. "], "molecules": {"IrCp(CO)": {"spin": "triplet", "other_spins_over_it_kJ_mol": {"singlet, as one determinant that mixes spins (⟨S²⟩ is 0.56 in ωB97M-V), so the pure spin's gap can be twice this": {"ωB97M-V": 9.7, "PW6B95-D3(BJ)": 6.1, "PBE0-D3(BJ)": 8.6, "r²SCAN-D4": 11.7}}, "charges_e": ["Ir +0.03"], "dipole_D": 2.92, "symmetry_number": 1}, "Cl2": {"spin": "singlet", "reacting_bonds": ["Cl–Cl 1.98 Å, order 1.10"], "charges_e": ["Cl -0.00"], "dipole_D": 0.0, "symmetry_number": 2}, "IrCpCl2(CO)": {"spin": "singlet", "reacting_bonds": ["Ir–Cl 2.35 Å, order 0.81", "Ir–Cl 2.34 Å, order 0.81"], "charges_e": ["Ir +0.22"], "dipole_D": 7.89, "symmetry_number": 1}}, "the_parted_bond_in_the_product": "Cl–Cl 3.28 Å, order 0.00", "reaction_enthalpy_at_298_K_kJ_mol": {"ωB97M-V": -402.3, "PW6B95-D3(BJ)": -394.4, "PBE0-D3(BJ)": -396.0, "r²SCAN-D4": -397.5, "CCSD(T)": -414.8, "range": "20.4 kJ/mol, 5% of their mean size", "signs": "agree"}, "of_which_zero_point_kJ_mol": 8.0, "reaction_entropy_at_298_K_J_mol_K": -155.7, "ωB97M-V_reaction_free_energy_at_1_bar_kJ_mol": {"100 °C": -343.9, "200 °C": -328.0, "300 °C": -312.2, "400 °C": -296.4}, "paths": [{"whole_spin": "singlet", "tries": 80, "path": "The lowest found. A lower one may exist.", "stages": [{"no_barrier": "On the potential the free reactants can fall together into the product with no barrier. ωB97X-D3(BJ) single points at 23 places on that approach, from +11 to -440 kJ/mol over those molecules in their lowest spins, show none over 4 kJ/mol, though one between two of them wouldn't show, and that functional and basis tend to bind more than ωB97M-V does."}]}, {"whole_spin": "triplet", "tries": 288, "path": "None was found, which doesn't show that the reaction is slow.", "lowest_complexes_found": [{"what": "the reactants' complex", "enthalpy_over_the_free_reactants_at_298_K_kJ_mol": {"ωB97M-V": -5.0, "PW6B95-D3(BJ)": -4.8, "PBE0-D3(BJ)": -4.0, "r²SCAN-D4": -3.6, "range": "1.4 kJ/mol, of values near zero", "signs": "agree"}, "entropy_at_298_K_J_mol_K": -112.5, "parting": ["Cl–Cl 1.98 Å, order 1.10"], "forming": ["Ir–Cl 3.75 Å, order 0.00", "Ir–Cl 3.60 Å, order 0.03"], "charge_on_the_first_reactants_atoms_e": -0.03, "spin_on_them": 1.94}]}], "rates": {"whole_spin": "singlet", "no_saddle": "The methods enter only by the reaction's free energy, so their agreement says nothing of the rate's error.", "°C": [100, 200, 300, 400], "log10_rate_constant_cm3_per_molecule_and_s": {"hard spheres": [-9.5, -9.5, -9.4, -9.4]}, "ωB97M-V_log10_chance_per_collision": [0.0, 0.0, 0.0, 0.0], "ωB97M-V_limited_at_300_°C_by": "the reactants' meeting, so this is only a ceiling, and the need to line up can make the real rate far lower"}, "doubts": ["A single product has to lose its energy in collisions, so at a reactor's low pressure the rate can be far lower, or the product may fall apart in another way.", "An open 5d shell has strong spin–orbit coupling, which is left out, and can move these energies by tens of kJ/mol.", "Some of these results are doubtful; see the notes after them."], "notes_on_the_results": {"doubts": ["The rate is the singlet path's, which the reactants in their lowest spins can reach only by a change of spin. That crossing wasn't calculated, and can make it far slower."]}, "run_times": ["search over shapes, conformers and spins, with the learned potential OrbMol-v2, 3 runs (2 to 15 atoms): 12 to 104 s each on 4 vCPUs (AMD EPYC, Intel Xeon).", "ωB97X-D3(BJ) relaxations and vibrations, and single points in four functionals, in PySCF, 2 runs (13 to 15 atoms): 1,896 to 2,442 s each on 8 vCPUs (AMD EPYC, Intel Xeon).", "ωB97X-D3(BJ) relaxations and vibrations, and single points in four functionals, in PySCF (2 atoms): 15 s on 4 vCPUs (Intel Xeon).", "search for a reaction's path, with the learned potential OrbMol-v2, 3 runs (15 atoms): 366 to 636 s each on 16 vCPUs (AMD EPYC, Intel Xeon).", "ωB97X-D3(BJ) single points along a path, in PySCF (15 atoms): 1,264 s on 8 vCPUs (AMD EPYC).", "ωB97X-D3(BJ) relaxation of a complex, its vibrations, and single points in four functionals, in PySCF (15 atoms): 3,457 s on 8 vCPUs (AMD EPYC).", "CCSD(T) in a triple-zeta basis, and MP2 in that and a quadruple-zeta one, in PySCF, 2 runs (13 to 15 atoms): 3,720 to 7,617 s each on 32 vCPUs (AMD EPYC).", "CCSD(T) in a triple-zeta basis, and MP2 in that and a quadruple-zeta one, in PySCF (2 atoms): 20 s on 4 vCPUs (AMD EPYC)."]}